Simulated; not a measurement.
{"formula": "FrTl2NbS4", "space_group": "I-42m", "property": "Bader charges", "method": {"name": "r²SCAN+rVV10, with Bader's analysis of the density", "program": "our DFT code", "known_error": "In our tests on over 100 crystals, our DFT code's and VASP's mean charges of an element differed by 0.01 e in the median, and by about 0.3 e at most, in perchlorates, where our DFT code's match a calculation with all the electrons."}, "notes": ["A Bader charge is not an oxidation state: in a salt it's usually smaller, and in an alloy it also counts how the atoms share the space.", "Our own script averages the atoms' charges, and gives any maximum of the density on a bond between two like atoms of a non-metal or metalloid to those atoms.", "The values leave out spin–orbit coupling.", "The remaining notes are on the crystal's structure and ground state.", "Nearly all the compounds of Fr from which the hull is built are copies of like elements' compounds, so a missing competing phase is likelier than usual.", "The gap in r²SCAN+rVV10 is typically 20 to 30% too narrow, by our tests.", "With spin–orbit coupling a gap in r²SCAN+rVV10 is usually too narrow, so it needn't be nearer the real one than the gap without."], "values": {"mean_charges_e": {"Fr": 0.81, "Tl": 0.61, "Nb": 1.91, "S": -0.98}, "mean_basin_volumes_Å3": {"Fr": 37.7, "Tl": 32.0, "Nb": 14.6, "S": 33.6}}, "structure": {"cell": {"a": 7.702, "c": 8.455}, "sites": [["Fr", "2a", 0, 0, 0], ["Tl", "4c", 0, 0.5, 0], ["Nb", "2b", 0, 0, 0.5], ["S", "8i", 0.1753, 0.1753, 0.3514]], "relaxed_in": "r²SCAN+rVV10", "starting_structure": "a guess, made by putting other elements into another crystal's structure, with its cell estimated from like compounds, by learned potentials and a fit to DFT's volumes"}, "ground_state": {"method": "r²SCAN+rVV10", "program": "our DFT code", "energy_above_hull_meV_per_atom": 24, "magnetic_order": "none"}, "run_times": {"this_property": ["Our DFT code, r²SCAN+rVV10 single point with Bader charges (8 atoms, 192 k-points): 22 s on 4 vCPUs (AMD EPYC)."]}}